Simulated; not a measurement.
{"property": "ideal tensile strength", "host": "InP", "host_structure": "zinc-blende", "load": "tension along [1 1 1]", "guest": "Sb on 1 of 8 P sites", "cell": "In8P7Sb", "series": ["The ideal strength of zinc-blende InP in tension along [1 1 1], with a guest on 1 of 8 P sites", "The ideal strength of zinc-blende InP in tension along [1 1 1], by its share of Sb on P sites"], "definition": "The crystal is stretched along [1 1 1], which is z, with its atoms and the other five stresses relaxed. The x axis is along [1 -1 0]. The guests form an ordered, neutral superlattice, whether or not so much would dissolve. Its planes of guests can set the peak, so a random solution's strength may be quite different. The ideal strength is the first peak of the true stress against the engineering strain, along a path that keeps the cell's periodicity and the symmetry that the load leaves. It is an upper bound for a crystal with no defects, and real ones usually fail far below it.", "method": "r²SCAN, PBEsol and RPBE each relaxed the crystal and followed its own path, in VASP 6.6.1 (a patched build), in a cell of 16 atoms with 216 k-points and Gaussian smearing of 0.1 eV. All values are from plane waves to 600 eV and the PAW datasets In_d_GW, P_h and Sb_d_GW. Stresses were corrected for the basis's Pulay stress. An optimiser of ours relaxed whatever the load's symmetry leaves free, until what was left should change the stress by about 1% or 0.02 GPa, though a point, even the peak, can be some 6% high where the crystal is about to give way. The highest point was then nudged, within that symmetry, and relaxed again more tightly. A fall of under 2% or 0.1 GPa isn't counted as a peak. The peak is the highest calculated point, so its strain can be off by half a step, and its stress can be about 2% low. HSE06 is a single point at r²SCAN's peak, on 8 k-points. Its stress is the slope of its energy along that path, with r²SCAN's change to the finer mesh added, so it only estimates its own peak. The runs had no spin, and at the highest stress a start from parallel moments found no lower state. With no load, the cell was also relaxed from a shake, which found nothing over 0.015 eV lower. It was then relaxed with each unlike bond of the guest pulled open by 1 Å, which found nothing over 0.01 eV lower. The pure host's path, on its own usual k-mesh, was tested near its highest stress, and further back if it was unstable there. The test took the phonons by finite displacements (Phonopy), at the 16 wavevectors of a supercell of 32 atoms with 54 k-points, and long waves in every direction from the elastic constants under that stress. It misses instabilities at other wavevectors, and any that has healed by that strain. Wavevectors are in the conventional cell's reciprocal vectors. Gaps are those on the k-mesh. There is no spin–orbit coupling, zero-point motion or temperature.", "known_errors": "Values of this sort haven't been checked against measurements. In a sample of cases, a finer k-mesh with less smearing moved most peaks by under 1%, but several metals' by up to 7%. Where a curve pauses, the mesh can also decide whether that pause counts as the first peak, and so change the value severalfold. Single points in a second code, our DFT code, on the same structures gave most peak stresses within 2%, and all over 1 GPa within 6%. Where PBEsol's peak was estimated in the same way as HSE06's, as a test, it missed that functional's own by 1% at the median, but by over 10% in a few cases. ", "doubts": ["Some of these results are doubtful; see the notes after them."], "peak_stress_GPa": {"r2SCAN": 11.2, "PBEsol": 11.2, "RPBE": 8.17, "HSE06": 11.3}, "agreement": "The methods span 3.13 GPa, or 30% of their mean size.", "strain_at_the_peak_percent": {"r2SCAN": 15.0, "PBEsol": 16.4, "RPBE": 14.0}, "how_the_path_ends": {"r2SCAN, PBEsol and RPBE": "The stress passes through a smooth peak."}, "earlier_instability": "Whether a distortion that the path forbids sets in earlier wasn't tested. In r²SCAN, in the pure host, no tested phonon or long wave is clearly unstable at a strain of 15.0%, where the stress is 99% of its highest.", "pure_host_peak_stress_on_the_same_k_points_GPa": {"r2SCAN": 12.6, "PBEsol": 12.5, "RPBE": 9.3}, "change_from_the_pure_host_percent": {"r2SCAN": -11.1, "PBEsol": -10.7, "RPBE": -12.1}, "agreement_on_the_change": "The methods agree on the sign. They span 1.4 percentage points, or 12% of their mean size.", "unstrained_crystal": {"space_group": "F-43m (216)", "conventional_cell_to_which_the_indices_refer_as_a_mean_over_the_supercell": {"r2SCAN": {"a_ang": 5.989}, "PBEsol": {"a_ang": 5.96}, "RPBE": {"a_ang": 6.106}}, "volume_that_the_guest_adds_good_to_about_1_r2SCAN_ang3": 17.4, "structure_r2SCAN": {"cell_ang": [[-4.235, -2.445, 6.915], [4.235, -2.445, 6.915], [0.0, 4.89, 6.915]], "atoms_ang": ["In 0.000 0.000 -0.134", "In 0.000 2.571 3.502", "P 0.000 2.439 6.054", "In 2.226 -1.285 3.502", "P 2.113 -1.220 6.054", "In 2.125 1.227 6.912", "P 2.113 1.220 9.504", "In -2.226 -1.285 3.502", "P -2.113 -1.220 6.054", "In -2.125 1.227 6.912", "P -2.113 1.220 9.504", "In 0.000 -2.453 6.912", "P 0.000 -2.439 9.504", "In 0.000 0.000 10.381", "P 0.000 0.000 12.966", "Sb 0.000 0.000 2.593"]}}, "path_r2SCAN": {"columns": ["strain_percent", "stress_GPa", "energy_meV_per_atom", "volume_change_percent", "strain_along_x_percent", "strain_along_y_percent", "the_In–P_bond_that_stretches_most_ang", "gap_eV"], "rows": ["0.0 | -0.01 | 0.0 | 0.0 | 0.0 | 0.0 | 2.592 | 0.52", "1.0 | 1.04 | 0.9 | 0.5 | -0.2 | -0.2 | 2.606 | 0.46", "2.5 | 2.57 | 5.4 | 1.4 | -0.5 | -0.5 | 2.629 | 0.36", "5.0 | 5.04 | 21.2 | 2.9 | -1.0 | -1.0 | 2.673 | 0.18", "7.5 | 7.25 | 46.5 | 4.5 | -1.4 | -1.4 | 2.726 | 0.0", "10.0 | 9.15 | 80.0 | 6.4 | -1.7 | -1.7 | 2.796 | 0.0", "12.5 | 10.5 | 119.9 | 8.3 | -1.9 | -1.9 | 2.877 | 0.0", "15.0 | 11.2 | 163.9 | 10.4 | -2.0 | -2.0 | 2.996 | 0.0", "17.5 | 11.0 | 208.7 | 13.0 | -1.9 | -1.9 | 3.148 | 0.0", "20.0 | 7.44 | 246.8 | 16.5 | -1.5 | -1.5 | 3.745 | 0.0"]}, "path_PBEsol_strain_percent_and_stress_GPa": "0.0 0.0; 1.0 0.97; 2.5 2.44; 5.0 4.8; 7.5 6.95; 10.0 8.84; 12.5 10.3; 15.0 11.1; 16.4 11.2; 17.0 11.2; 17.5 11.1; 18.1 11.0; 18.8 10.5; 20.0 7.98", "path_RPBE_strain_percent_and_stress_GPa": "0.0 -0.01; 1.0 0.86; 2.5 2.16; 5.0 4.15; 7.5 5.89; 10.0 7.23; 12.5 8.07; 14.0 8.17; 14.5 8.16; 15.0 8.1; 15.6 7.99; 16.2 7.66; 17.5 6.49", "at_the_highest_stress_r2SCAN": {"space_group": "R3m (160)", "stresses_xx_yy_zz_yz_xz_xy_GPa_tension_positive": [-0.02, -0.02, 11.2, 0.0, 0.0, 0.0], "bonds_in_the_cell_with_their_lengths_unstrained_and_here_ang": ["3 In–P: 2.59 to 3.00", "1 In–P: 2.58 to 2.98", "3 In–P: 2.56 to 2.83", "1 In–Sb: 2.73 to 2.97", "3 In–Sb: 2.73 to 2.78", "9 In–P: 2.56 to 2.58", "6 In–P: 2.59 to 2.61", "3 In–P: 2.58 to 2.59", "3 In–P: 2.59 to 2.59"], "structure": {"cell_ang": [[-4.15, -2.396, 7.952], [4.15, -2.396, 7.952], [0.0, 4.792, 7.952]], "atoms_ang": ["In 0.000 0.000 -0.112", "In 0.000 2.495 4.087", "P 0.000 2.384 6.918", "In 2.161 -1.248 4.087", "P 2.065 -1.192 6.918", "In 2.086 1.205 7.954", "P 2.086 1.204 10.950", "In -2.161 -1.248 4.087", "P -2.065 -1.192 6.918", "In -2.086 1.205 7.954", "P -2.086 1.204 10.950", "In 0.000 -2.409 7.954", "P 0.000 -2.408 10.950", "In 0.000 0.000 11.916", "P 0.000 0.000 14.894", "Sb 0.000 0.000 2.860"]}}, "gaps_there_on_HSE06's_mesh_eV": {"HSE06": 0.0, "r2SCAN": 0.0}, "notes_on_the_results": {"doubts": ["HSE06's estimate is rough, since on its coarser k-mesh the same estimate of r²SCAN's own stress is 6% off."]}, "run_times": ["r²SCAN relaxation of the crystal, in VASP, 2 runs (2 atoms): 41 to 186 s each on 16 vCPUs (AMD EPYC, Intel Xeon).", "r²SCAN relaxations of the crystal with its guest, in VASP (16 atoms): 1,140 s on 32 vCPUs (AMD EPYC).", "r²SCAN relaxation of the crystal, in VASP (16 atoms): 2,624 s on 32 vCPUs (Intel Xeon).", "r²SCAN relaxations along the path, in VASP, 4 runs (16 atoms): 1,379 to 2,196 s each on 32 vCPUs (AMD EPYC).", "r²SCAN relaxations along the path, in VASP, 3 runs (2 atoms): 285 to 1,299 s each on 16 vCPUs (AMD EPYC).", "r²SCAN phonons and stiffness of the unstrained crystal, in VASP (32 atoms): 2,566 s on 32 vCPUs (AMD EPYC).", "r²SCAN phonons and stiffness of the strained crystal, in VASP (32 atoms): 4,723 s on 32 vCPUs (AMD EPYC).", "r²SCAN single point at the peak, and a trial of moments, in VASP (16 atoms): 1,178 s on 32 vCPUs (AMD EPYC).", "HSE06 single point at the peak, in VASP (16 atoms): 2,068 s on 32 vCPUs (AMD EPYC).", "r²SCAN single point at the peak, in VASP (16 atoms): 71 s on 32 vCPUs (Intel Xeon).", "PBEsol relaxation of the crystal, in VASP (16 atoms): 246 s on 32 vCPUs (AMD EPYC).", "PBEsol relaxations along the path, in VASP, 4 runs (16 atoms): 600 to 1,312 s each on 32 vCPUs (AMD EPYC).", "PBEsol relaxation of the crystal, in VASP (2 atoms): 33 s on 16 vCPUs (AMD EPYC).", "PBEsol relaxations along the path, in VASP (2 atoms): 421 s on 16 vCPUs (AMD EPYC).", "RPBE relaxation of the crystal, in VASP (16 atoms): 241 s on 32 vCPUs (AMD EPYC).", "RPBE relaxations along the path, in VASP, 3 runs (16 atoms): 1,221 to 1,381 s each on 32 vCPUs (AMD EPYC, Intel Xeon).", "RPBE relaxation of the crystal, in VASP (2 atoms): 25 s on 16 vCPUs (Intel Xeon).", "RPBE relaxations along the path, in VASP (2 atoms): 306 s on 16 vCPUs (AMD EPYC)."]}